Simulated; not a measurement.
{"series": "Diffusion of Co in place of Si, with one Si vacancy, along grain boundaries of WSi2 (C11b)", "what_changes": "the boundary", "about": "These values are gathered from the members' own records, and the series may have further members that aren't given here. A pair of members is compared in the methods that have both. The methods disagree on it if two put it in opposite orders, each by more than any stated margin, and it's otherwise too close to tell if one is within that margin. Signs are counted likewise. A percentage is null where the mean size is within the margin. Agreement between methods doesn't show that they're right.", "quantities": [{"quantity": "migration barrier in the easiest direction, in eV", "methods_and_checks": ["r²SCAN forms and saddles in the DFT code, from a learned potential's search, with the other methods as single points on those structures, scaled to their own lattices. They're at 0 K, with one defect in a small periodic cell. Each migration barrier counts from the lowest state in its own cell, so a boundary that binds the mover can have a higher one than the crystal and still carry more. A migration barrier leaves out the cost of forming the defect. Antisites weren't sought beside a guest, while one of the host's own defects stands for any small group that was found with that atom less or more. Too few measurements could be compared to pass or fail our migration barriers in conducting compounds. The mean error of r²SCAN was 1.56 eV for 3 loosely measured activation energies of guests in films of TiN (205% of their size, with all of ours too high). Such measurements disagree widely, and a film may have open gaps between its grains."], "members": [{"member": "(211) twin boundary", "r²SCAN": 2.39, "PBEsol": 2.61, "RPBE": 2.42}, {"member": "(112)[1-10] symmetric tilt boundary", "r²SCAN": 1.86, "PBEsol": 1.93, "RPBE": 1.7}, {"member": "(114)[1-10] symmetric tilt boundary", "r²SCAN": 2.2, "PBEsol": 2.37, "RPBE": 2.19}], "agreement": {"margin": 0.05, "PBEsol against r²SCAN": {"on_each_member's_sign": {"agree": 3, "disagree": 0}, "on_each_pair's_order": {"agree": 3, "disagree": 0}, "mean_difference": 0.153, "mean_absolute_difference_as_percent_of_the_mean_size": 7.1, "mean_absolute_difference_in_changes_between_members_as_percent_of_their_mean_size": 28.3}, "RPBE against r²SCAN": {"on_each_member's_sign": {"agree": 3, "disagree": 0}, "on_each_pair's_order": {"agree": 3, "disagree": 0}, "mean_difference": -0.0467, "mean_absolute_difference_as_percent_of_the_mean_size": 3.1, "mean_absolute_difference_in_changes_between_members_as_percent_of_their_mean_size": 35.8}}}, {"quantity": "segregation energy of the lowest state, in eV (negative where it's bound)", "methods_and_checks": [{"for": ["(211) twin boundary", "(114)[1-10] symmetric tilt boundary"], "about": "r²SCAN forms and saddles in the DFT code, from a learned potential's search, with the other methods as single points on those structures, scaled to their own lattices. They're at 0 K, with one defect in a small periodic cell. Each migration barrier counts from the lowest state in its own cell, so a boundary that binds the mover can have a higher one than the crystal and still carry more. A migration barrier leaves out the cost of forming the defect. Antisites weren't sought beside a guest, while one of the host's own defects stands for any small group that was found with that atom less or more. Too few measurements could be compared to pass or fail our migration barriers in conducting compounds. The mean error of r²SCAN was 1.56 eV for 3 loosely measured activation energies of guests in films of TiN (205% of their size, with all of ours too high). Such measurements disagree widely, and a film may have open gaps between its grains. The perfect crystal's energy, from which a segregation energy counts, is corrected to a cell of 432 sites, by a method's own change there, or else by that of r²SCAN (or RPBE, for RPBE+D4). In MoSi2 and WSi2 a defect's energy can converge slowly with the cell's size. So a weak binding's sign may differ at a lower coverage. "}, {"for": ["(112)[1-10] symmetric tilt boundary"], "about": "r²SCAN forms and saddles in the DFT code, from a learned potential's search, with the other methods as single points on those structures, scaled to their own lattices. They're at 0 K, with one defect in a small periodic cell. Each migration barrier counts from the lowest state in its own cell, so a boundary that binds the mover can have a higher one than the crystal and still carry more. A migration barrier leaves out the cost of forming the defect. Antisites weren't sought beside a guest, while one of the host's own defects stands for any small group that was found with that atom less or more. Too few measurements could be compared to pass or fail our migration barriers in conducting compounds. The mean error of r²SCAN was 1.56 eV for 3 loosely measured activation energies of guests in films of TiN (205% of their size, with all of ours too high). Such measurements disagree widely, and a film may have open gaps between its grains. In MoSi2 and WSi2 a defect's energy can converge slowly with the cell's size. So a weak binding's sign may differ at a lower coverage. For Si sites at this twin the two cells' errors mostly cancel, so the perfect crystal's usual cell is kept. "}], "members": [{"member": "(211) twin boundary", "r²SCAN": -2.53, "PBEsol": -3.07, "RPBE": -2.61}, {"member": "(112)[1-10] symmetric tilt boundary", "r²SCAN": -2.3, "PBEsol": -2.73, "RPBE": -2.32}, {"member": "(114)[1-10] symmetric tilt boundary", "r²SCAN": -4.26, "PBEsol": -4.72, "RPBE": -4.13}], "agreement": {"margin": 0.05, "PBEsol against r²SCAN": {"on_each_member's_sign": {"agree": 3, "disagree": 0}, "on_each_pair's_order": {"agree": 3, "disagree": 0}, "mean_difference": -0.477, "mean_absolute_difference_as_percent_of_the_mean_size": 15.7, "mean_absolute_difference_in_changes_between_members_as_percent_of_their_mean_size": 5.6}, "RPBE against r²SCAN": {"on_each_member's_sign": {"agree": 3, "disagree": 0}, "on_each_pair's_order": {"agree": 3, "disagree": 0}, "mean_difference": 0.01, "mean_absolute_difference_as_percent_of_the_mean_size": 2.5, "mean_absolute_difference_in_changes_between_members_as_percent_of_their_mean_size": 10.7}}}, {"quantity": "migration barrier in the easiest direction less the perfect crystal's, in eV", "methods_and_checks": ["r²SCAN forms and saddles in the DFT code, from a learned potential's search, with the other methods as single points on those structures, scaled to their own lattices. They're at 0 K, with one defect in a small periodic cell. Each migration barrier counts from the lowest state in its own cell, so a boundary that binds the mover can have a higher one than the crystal and still carry more. A migration barrier leaves out the cost of forming the defect. Antisites weren't sought beside a guest, while one of the host's own defects stands for any small group that was found with that atom less or more. Too few measurements could be compared to pass or fail our migration barriers in conducting compounds. The mean error of r²SCAN was 1.56 eV for 3 loosely measured activation energies of guests in films of TiN (205% of their size, with all of ours too high). Such measurements disagree widely, and a film may have open gaps between its grains."], "members": [{"member": "(211) twin boundary", "r²SCAN": 1.88, "PBEsol": 2.23, "RPBE": 2.03}, {"member": "(112)[1-10] symmetric tilt boundary", "r²SCAN": 1.35, "PBEsol": 1.55, "RPBE": 1.32}, {"member": "(114)[1-10] symmetric tilt boundary", "r²SCAN": 1.69, "PBEsol": 1.99, "RPBE": 1.81}], "agreement": {"margin": 0.05, "PBEsol against r²SCAN": {"on_each_member's_sign": {"agree": 3, "disagree": 0}, "on_each_pair's_order": {"agree": 3, "disagree": 0}, "mean_difference": 0.283, "mean_absolute_difference_as_percent_of_the_mean_size": 17.3, "mean_absolute_difference_in_changes_between_members_as_percent_of_their_mean_size": 28.3}, "RPBE against r²SCAN": {"on_each_member's_sign": {"agree": 3, "disagree": 0}, "on_each_pair's_order": {"agree": 3, "disagree": 0}, "mean_difference": 0.08, "mean_absolute_difference_as_percent_of_the_mean_size": 6.1, "mean_absolute_difference_in_changes_between_members_as_percent_of_their_mean_size": 34.0}}}, {"quantity": "activation energy of that mover's dilute flux in the easiest direction less the perfect crystal's, in eV (with the segregation energy counted)"}]}